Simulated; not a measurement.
{"material": "Pnma Pt₂Ge₃(001) on R-3m LaCuO₂(01-12)", "family": "metals on semiconductors and insulators", "design": {"substrate": "LaCuO2", "film": "Pt2Ge3", "fit": 1}, "method": "One abrupt interface between two stoichiometric slabs in vacuum, at 0 K, with the film strained to the substrate. Indices are on the axes of each space group's standard setting. Each crystal was relaxed beforehand in r²SCAN+rVV10 in VASP. The learned potential PET-MAD ranked its faces and endings, and with D3 chose the arrangement, and but for magnetic metals and some other magnets set the film's thinning and inner displacements and each slab's far face, which DFT holds as they are. r²SCAN+rVV10 in our DFT code (PAW, 480 eV, dipole correction) relaxed up to 6 Å on each side of the interface, and the same atoms of each slab alone, for up to three pairs of endings. The values are those of the pair with the highest work of separation less the cost of its two cuts, which is the potential's less what the bare slabs gain in DFT. Band edges are those of the unstrained bulk crystals in HSE06, plus any spin–orbit shift from r²SCAN in VASP, lined up by the atoms' potentials in each slab's middle, and followed to the interface along any field there.", "check_against_measurements": {"summary": "The barriers were compared with published measurements on 249 pairs, whatever face was measured and with a pair's two barriers related by its measured gap, and were 0.45 eV off for electrons and 0.53 for holes (root mean square), with the largest misses on wide gaps. Their differences between two substrates under one metal beat predicting none, though for electrons only narrowly without the gaps of over 5 eV, but those between two metals on one substrate didn't: they were 0.44 eV off against 0.38, though 70% of those measured at 0.2 eV or more had the right sign. The works were compared with those of 62 pairs, mostly from liquid drops on ceramics or glass and then raised by 28% (the median by which the solid metals' calculated surface energies exceed their liquids' measured surface tensions), and were 0.76 J/m² too high on average, most of all on nitrides, SiC and diamond, and their differences were worse than predicting none (1.04 against 0.54 J/m²). The dipole is unchecked. Where two metals' barriers were calculated to differ by 0.65 eV or more, the measured difference was typically a third of that, so a ranking of metals is the calculation's, and may not hold in real contacts. The 25 electron barriers that were calculated at 0.6 eV or less, with 1.5 eV or more for holes, were 0.5 eV too low on average. About a fifth of the library was added after this comparison: most of its magnets, ordered alloys and semimetals, every crystal of over 24 atoms, and those with Pr, Nd or a noble gas. Eleven electron barriers with those metals, seven of them Cr's, were then 0.77 eV off, or 0.43 without Cr on BN, which was 2.2 eV too low. Three more were stopped unfinished.", "properties": {"electron barrier": {"bar": "missed, with an error in a change of substrate of 0.63 eV, against a bar of 0.40 and 1.31 for predicting no change", "least_change_taken_as_resolved": "0.65 eV"}, "hole barrier": {"bar": "missed, with an error in a change of substrate of 0.80 eV, against a bar of 0.40 and 1.71 for predicting no change", "least_change_taken_as_resolved": "0.8 eV"}}, "failed": {"a barrier's change between two metals on one substrate": "an error of 0.44 eV, against a bar of 0.40 and 0.38 for predicting no change", "work of separation": "an error in a change of 1.04 J/m², against a bar of 0.45 and 0.54 for predicting no change"}}, "known_limit": "Against measurements of liquid metals on crystals with a gap, this method's works of separation did worse than predicting no change. They are those of ideal, clean faces, and can be many times the measured ones, above all on diamond, SiC and nitrides. Our DFT code often warns that a k-mesh, which is shifted off Γ, lacks the crystal's symmetry. For 107 bulk crystals with that warning, the HSE06 gaps were within 0.1 eV of VASP's. Its effect on the slabs is untested.", "warnings": ["Nothing tests how far the two crystals would react in time, or whether this interface could be grown. Other faces, endings or oxygen contents can give very different values."], "substrate": {"formula": "LaCuO2", "space_group": "R-3m", "lattice_lengths_A": [3.832, 3.832, 16.906], "face": "(01-12)", "cells_in_the_ending": 1, "outer_planes_before_relaxing": "O, LaCu at 0.7 Å, O at 1.3 Å", "on_the_relaxed_bare_face": "each element's outermost atom lies at a depth of 0.0 Å for O, 0.5 Å for La and 0.6 Å for Cu", "hse06_gap_eV": 3.82, "r2scan_rvv10_gap_without_spin_orbit_coupling_eV": 2.72, "spin_orbit_coupling_included": true, "bare_ionisation_energy_eV": 5.32, "bare_electron_affinity_eV": 1.51}, "film": {"formula": "Pt2Ge3", "space_group": "Pnma", "lattice_lengths_A": [16.372, 3.434, 6.205], "face": "(001)", "cells_in_the_ending": 1, "outer_planes_before_relaxing": "Ge₂, PtGe at 0.7 Å, Pt at 0.9 Å, Pt₂ at 1.5 Å", "on_the_relaxed_bare_face": "each element's outermost atom lies at a depth of 0.0 Å for Ge and 0.7 Å for Pt", "note": "The lattice lengths are the unstrained crystal's, and the bare levels the strained film's.", "bare_work_function_eV": 4.7}, "fit": "2 cells of Pt₂Ge₃(001) on 5 of LaCuO₂(01-12), with [010] along [20-2-1], in 116.0 Å² and 200 atoms; the film is strained by +4.7% and −1.5% in the plane and −1.1% along its normal", "values": {"electron_barrier_eV": 1.59, "hole_barrier_eV": 2.23, "work_of_separation_J_per_m2": 1.01, "shortest_distance_across_A": 1.89, "interface_dipole_eV": 1.6}, "standard_errors": {}, "definitions": {"electron_barrier_eV": "The substrate's conduction edge less the Fermi level.", "hole_barrier_eV": "The Fermi level less the substrate's valence edge.", "work_of_separation_J_per_m2": "The energy to part the interface into two relaxed slabs, with the film still strained.", "shortest_distance_across_A": "The shortest distance between an atom of the substrate and one of the film.", "interface_dipole_eV": "How far joining raises the film's levels against the substrate's, from where a common vacuum level puts them."}, "search": ["the learned potential PET-MAD, with D3's dispersion, relaxed 32 placings of 2 pairs of endings, and has a work of separation of 1.12 J/m² for this one", "LaCuO₂ ends, before relaxing and in one cell of its face, in O, LaCu at 0.7 Å, O at 1.3 Å", "Pt₂Ge₃ ends, before relaxing and in one cell of its face, in Ge₂, PtGe at 0.7 Å, Pt at 0.9 Å, Pt₂ at 1.5 Å"], "other_endings": ["in the same DFT with Pt₂Ge₃ ending in Ge, Pt at 0.9 Å, PtGe at 1.6 Å, Ge at 2.2 Å (the cut goes through a plane of Ge₂, and leaves it partly filled, with Ge), which ranks 0.55 J/m² behind: electron barrier 1.89 eV, hole barrier 1.92 eV, dipole +1.23 eV and work of separation 0.59 J/m², with a bare work function of 4.63 eV for Pt₂Ge₃ and Ge–O nearest across (its joined cell's furthest atom, of Ge, moved 0.88 Å)"], "bonding": "shortest distance across 1.89 Å (Ge–O, the film's atom first); contacts within 1.17 times their covalent radii and 0.7 Å of both atoms' shortest: Ge–O 2.6 per nm² at 1.89–1.94 Å, Ge–Cu 2.6 per nm² at 2.43–2.61 Å, Pt–Cu 1.7 per nm² at 2.73–2.93 Å, Ge–La 0.9 per nm² at 3.11 Å, Pt–La 4.3 per nm² at 3.17–4.00 Å", "structure": {"cell_A": [[3.832, 6.054, 0.0], [-15.328, 6.054, 0.0], [0.0, 0.0, 43.2]], "symbols": "O La Cu O O La Cu O O La Cu O O La Cu O O La Cu O O La Cu O O La Cu O O La Cu O O La Cu O O La Cu O O La Cu O O La Cu O O La Cu O O La Cu O O La Cu O O La Cu O O La Cu O O La Cu O O La Cu O O La Cu O O La Cu O O La Cu O O La Cu O O La Cu O O La Cu O O La Cu O O La Cu O O La Cu O O La Cu O O La Cu O Ge Ge Ge Pt Pt Pt Pt Ge Ge Ge Ge Ge Ge Pt Pt Pt Pt Ge Ge Ge Ge Ge Ge Pt Pt Pt Pt Ge Ge Ge Ge Ge Ge Pt Pt Pt Pt Ge Ge Ge Ge Ge Ge Pt Pt Pt Pt Ge Ge Ge Ge Ge Ge Pt Pt Pt Pt Ge Ge Ge Ge Ge Ge Pt Pt Pt Pt Ge Ge Ge Ge Ge Ge Pt Pt Pt Pt Ge Ge Ge", "substrate_atoms": 120, "positions_from_the_learned_potential_A": [[-11.49, 10.7, 7.15], [-13.41, 5.85, 7.64], [-11.49, 9.02, 7.73], [-7.66, 7.3, 8.23], [-13.41, 5.86, 9.99], [-11.5, 7.24, 10.63], [-9.58, 10.24, 10.66], [-9.58, 8.56, 11.3], [-11.5, 7.12, 13.07], [-9.58, 8.47, 13.72], [-11.5, 11.5, 13.72], [-7.66, 9.82, 14.38], [-9.58, 8.33, 16.16], [-11.5, 9.68, 16.81], [-9.58, 6.66, 16.81], [-9.58, 11.03, 17.47], [-11.46, 9.62, 19.25], [-9.57, 10.99, 19.92], [-11.48, 7.98, 19.97], [-7.63, 6.26, 20.51], [-9.56, 11.07, 22.35], [-11.53, 6.28, 23.07], [-9.47, 9.38, 22.98], [-9.33, 7.65, 23.55], [-11.49, 4.65, 7.15], [-9.58, 5.85, 7.64], [-7.66, 9.02, 7.73], [-3.83, 7.3, 8.23], [-9.57, 5.86, 9.99], [-7.66, 7.24, 10.63], [-9.58, 4.19, 10.66], [-5.75, 8.56, 11.3], [-7.66, 7.12, 13.07], [-5.75, 8.47, 13.72], [-11.5, 5.44, 13.72], [-7.66, 3.77, 14.38], [-5.75, 8.33, 16.16], [-7.66, 9.68, 16.81], [-5.75, 6.66, 16.81], [-9.58, 4.98, 17.47], [-7.66, 9.65, 19.27], [-9.61, 4.99, 19.88], [-7.64, 7.96, 19.89], [-3.78, 6.23, 20.38], [-9.66, 4.98, 22.28], [-7.53, 6.06, 22.87], [-5.88, 9.33, 22.92], [-5.77, 7.56, 23.16], [-7.66, 4.65, 7.15], [-5.74, 5.85, 7.64], [-3.83, 9.02, 7.73], [0.01, 7.3, 8.23], [-5.74, 5.86, 9.99], [-3.83, 7.24, 10.63], [-5.74, 4.19, 10.66], [-5.75, 2.51, 11.3], [-3.83, 7.12, 13.07], [-5.75, 2.42, 13.72], [-7.66, 5.44, 13.72], [-3.83, 3.77, 14.38], [-5.75, 2.28, 16.16], [-7.66, 3.63, 16.81], [-1.92, 6.66, 16.81], [-5.75, 4.98, 17.47], [-7.71, 3.58, 19.25], [-5.73, 4.86, 19.83], [-3.83, 7.92, 19.77], [-0.03, 6.15, 20.61], [-5.62, 4.87, 22.19], [-3.79, 6.38, 22.73], [-5.35, 3.34, 23.11], [-1.86, 7.62, 23.52], [0.0, 4.65, 7.15], [1.92, 5.85, 7.64], [0.01, 2.96, 7.73], [-11.49, 7.3, 8.23], [1.92, 5.86, 9.99], [0.0, 1.18, 10.63], [1.92, 4.19, 10.66], [-13.41, 8.56, 11.3], [0.0, 1.06, 13.07], [-13.41, 8.47, 13.72], [0.0, 5.44, 13.72], [-11.5, 9.82, 14.38], [-13.41, 8.33, 16.16], [-0.0, 3.63, 16.81], [-13.41, 6.66, 16.81], [1.92, 4.98, 17.47], [0.03, 3.49, 19.22], [1.89, 4.86, 19.89], [0.01, 1.81, 19.81], [-11.53, 6.35, 20.69], [1.91, 4.71, 22.32], [-0.18, 0.23, 22.87], [2.0, 3.22, 23.42], [-13.6, 7.47, 23.92], [-3.83, 4.65, 7.15], [-1.91, 5.85, 7.64], [-3.83, 2.96, 7.73], [0.01, 1.24, 8.23], [-1.91, 5.86, 9.99], [0.0, 7.24, 10.63], [-1.91, 4.19, 10.66], [-1.92, 2.51, 11.3], [0.0, 7.12, 13.07], [-1.92, 2.42, 13.72], [-3.83, 5.44, 13.72], [-0.0, 3.77, 14.38], [-1.92, 2.28, 16.16], [-3.83, 3.63, 16.81], [1.92, 6.66, 16.81], [-1.92, 4.98, 17.47], [-3.86, 3.44, 19.24], [-1.91, 4.73, 19.98], [-3.88, 1.76, 19.9], [-0.03, 0.16, 20.51], [-1.96, 4.82, 22.34], [0.04, 6.05, 23.03], [-2.32, 3.33, 23.61], [-2.04, 1.54, 23.0], [-9.2, 10.23, 36.05], [-2.11, 1.16, 36.03], [-5.09, 7.36, 35.53], [-0.51, 6.51, 35.43], [-11.52, 9.62, 35.39], [-4.79, 5.05, 34.94], [-9.17, 8.06, 34.83], [3.44, 5.94, 34.78], [-6.8, 8.67, 34.36], [-2.53, 5.7, 34.12], [0.36, 5.9, 33.22], [-10.74, 9.05, 33.1], [-5.65, 5.69, 32.71], [-8.38, 9.67, 32.48], [-1.19, 0.48, 32.44], [-6.0, 8.06, 31.97], [-1.68, 5.14, 31.85], [-12.35, 10.23, 31.64], [-4.02, 4.52, 31.23], [-8.28, 7.42, 31.07], [-9.24, 10.25, 30.25], [-1.96, 1.04, 30.06], [-5.2, 7.49, 29.69], [-0.49, 6.54, 29.45], [-11.5, 9.62, 29.36], [-4.78, 5.16, 28.93], [-9.15, 8.02, 28.84], [3.47, 5.9, 28.55], [-6.83, 8.6, 28.17], [-2.48, 5.68, 28.08], [0.27, 6.04, 27.12], [-10.65, 8.96, 26.95], [-5.54, 5.59, 26.61], [-8.29, 9.89, 26.37], [2.62, 6.39, 26.26], [-6.2, 7.84, 25.88], [-1.79, 4.99, 25.8], [-12.17, 10.19, 25.44], [-4.06, 4.37, 25.1], [-8.75, 7.7, 25.33], [-11.12, 7.21, 36.05], [-0.2, 4.18, 36.03], [-7.01, 4.33, 35.53], [-2.43, 3.48, 35.43], [-13.44, 6.6, 35.39], [-2.88, 8.08, 34.94], [-11.08, 5.03, 34.83], [1.53, 2.91, 34.78], [-8.72, 5.65, 34.36], [-4.44, 2.67, 34.12], [-1.56, 2.88, 33.22], [-12.65, 6.02, 33.1], [-3.74, 8.72, 32.71], [-10.3, 6.64, 32.48], [0.72, 3.5, 32.44], [-7.91, 5.03, 31.97], [-3.6, 2.11, 31.85], [-14.27, 7.21, 31.64], [-2.1, 7.54, 31.23], [-10.2, 4.4, 31.07], [-11.16, 7.22, 30.25], [-0.06, 4.12, 30.08], [-7.03, 4.39, 29.69], [-2.37, 3.44, 29.42], [-13.45, 6.63, 29.34], [-2.96, 8.09, 28.85], [-11.06, 4.95, 28.86], [1.58, 2.96, 28.59], [-8.71, 5.62, 28.3], [-4.48, 2.74, 28.13], [-1.33, 2.83, 27.16], [-12.79, 6.11, 26.99], [-3.84, 8.78, 26.53], [-10.43, 6.4, 26.49], [0.89, 3.78, 26.33], [-7.84, 5.29, 25.96], [-3.44, 2.21, 25.93], [-14.34, 7.49, 25.69], [-1.93, 7.48, 25.41], [-9.89, 4.18, 25.24]], "relaxed_positions_A": [[-11.49, 10.7, 7.15], [-13.41, 5.85, 7.64], [-11.49, 9.02, 7.73], [-7.66, 7.3, 8.23], [-13.41, 5.86, 9.99], [-11.5, 7.24, 10.63], [-9.58, 10.24, 10.66], [-9.58, 8.56, 11.3], [-11.5, 7.12, 13.07], [-9.58, 8.47, 13.72], [-11.5, 11.5, 13.72], [-7.66, 9.82, 14.38], [-9.58, 8.33, 16.16], [-11.5, 9.68, 16.81], [-9.58, 6.66, 16.81], [-9.58, 11.03, 17.47], [-11.47, 9.59, 19.26], [-9.57, 10.94, 19.95], [-11.5, 7.95, 19.97], [-7.66, 6.25, 20.55], [-9.55, 11.03, 22.39], [-11.53, 6.28, 23.1], [-9.46, 9.37, 23.03], [-9.31, 7.63, 23.57], [-11.49, 4.65, 7.15], [-9.58, 5.85, 7.64], [-7.66, 9.02, 7.73], [-3.83, 7.3, 8.23], [-9.57, 5.86, 9.99], [-7.66, 7.24, 10.63], [-9.58, 4.19, 10.66], [-5.75, 8.56, 11.3], [-7.66, 7.12, 13.07], [-5.75, 8.47, 13.72], [-11.5, 5.44, 13.72], [-7.66, 3.77, 14.38], [-5.75, 8.33, 16.16], [-7.66, 9.68, 16.81], [-5.75, 6.66, 16.81], [-9.58, 4.98, 17.47], [-7.65, 9.6, 19.28], [-9.61, 4.95, 19.91], [-7.65, 7.93, 19.92], [-3.78, 6.23, 20.43], [-9.69, 4.92, 22.35], [-7.55, 6.03, 22.92], [-5.87, 9.27, 22.97], [-5.79, 7.5, 23.25], [-7.66, 4.65, 7.15], [-5.74, 5.85, 7.64], [-3.83, 9.02, 7.73], [0.01, 7.3, 8.23], [-5.74, 5.86, 9.99], [-3.83, 7.24, 10.63], [-5.74, 4.19, 10.66], [-5.75, 2.51, 11.3], [-3.83, 7.12, 13.07], [-5.75, 2.42, 13.72], [-7.66, 5.44, 13.72], [-3.83, 3.77, 14.38], [-5.75, 2.28, 16.16], [-7.66, 3.63, 16.81], [-1.92, 6.66, 16.81], [-5.75, 4.98, 17.47], [-7.71, 3.55, 19.26], [-5.74, 4.87, 19.84], [-3.82, 7.91, 19.82], [-0.05, 6.15, 20.6], [-5.65, 4.83, 22.2], [-3.81, 6.29, 22.79], [-5.56, 3.19, 22.88], [-1.88, 7.54, 23.48], [0.0, 4.65, 7.15], [1.92, 5.85, 7.64], [0.01, 2.96, 7.73], [-11.49, 7.3, 8.23], [1.92, 5.86, 9.99], [0.0, 1.18, 10.63], [1.92, 4.19, 10.66], [-13.41, 8.56, 11.3], [0.0, 1.06, 13.07], [-13.41, 8.47, 13.72], [0.0, 5.44, 13.72], [-11.5, 9.82, 14.38], [-13.41, 8.33, 16.16], [0.0, 3.63, 16.81], [-13.41, 6.66, 16.81], [1.92, 4.98, 17.47], [0.03, 3.47, 19.22], [1.89, 4.86, 19.9], [0.03, 1.79, 19.82], [-11.52, 6.32, 20.69], [1.93, 4.69, 22.31], [-0.17, 0.23, 22.88], [1.99, 3.17, 23.34], [-13.6, 7.46, 23.91], [-3.83, 4.65, 7.15], [-1.91, 5.85, 7.64], [-3.83, 2.96, 7.73], [0.01, 1.24, 8.23], [-1.91, 5.86, 9.99], [0.0, 7.24, 10.63], [-1.91, 4.19, 10.66], [-1.92, 2.51, 11.3], [0.0, 7.12, 13.07], [-1.92, 2.42, 13.72], [-3.83, 5.44, 13.72], [0.0, 3.77, 14.38], [-1.92, 2.28, 16.16], [-3.83, 3.63, 16.81], [1.92, 6.66, 16.81], [-1.92, 4.98, 17.47], [-3.88, 3.43, 19.24], [-1.92, 4.71, 19.99], [-3.91, 1.76, 19.91], [-0.01, 0.15, 20.51], [-1.95, 4.74, 22.35], [0.03, 6.03, 23.02], [-2.43, 3.26, 23.67], [-2.04, 1.52, 22.95], [-9.18, 10.19, 36.06], [-2.09, 1.11, 36.05], [-5.07, 7.32, 35.55], [-0.49, 6.46, 35.44], [-11.5, 9.58, 35.4], [-4.78, 5.01, 34.95], [-9.15, 8.01, 34.84], [3.46, 5.89, 34.79], [-6.79, 8.63, 34.38], [-2.51, 5.65, 34.13], [0.37, 5.86, 33.23], [-10.72, 9.0, 33.11], [-5.63, 5.65, 32.72], [-8.37, 9.62, 32.49], [-1.17, 0.43, 32.46], [-5.98, 8.01, 31.98], [-1.67, 5.09, 31.86], [-12.33, 10.19, 31.65], [-4.0, 4.47, 31.25], [-8.26, 7.38, 31.08], [-9.22, 10.21, 30.26], [-1.91, 1.0, 30.1], [-5.16, 7.44, 29.73], [-0.45, 6.52, 29.51], [-11.47, 9.57, 29.37], [-4.77, 5.12, 28.96], [-9.12, 7.96, 28.87], [3.51, 5.85, 28.57], [-6.8, 8.54, 28.2], [-2.45, 5.64, 28.17], [0.34, 6.03, 27.21], [-10.58, 8.93, 26.91], [-5.48, 5.57, 26.64], [-8.27, 9.95, 26.27], [2.64, 6.36, 26.29], [-6.2, 7.79, 25.92], [-1.69, 5.02, 25.9], [-12.19, 10.16, 25.49], [-3.93, 4.36, 25.23], [-8.76, 7.7, 25.38], [-11.1, 7.16, 36.06], [-0.18, 4.14, 36.05], [-6.99, 4.29, 35.55], [-2.41, 3.43, 35.44], [-13.42, 6.55, 35.4], [-2.86, 8.03, 34.95], [-11.06, 4.99, 34.84], [1.54, 2.86, 34.79], [-8.7, 5.6, 34.38], [-4.43, 2.63, 34.13], [-1.54, 2.83, 33.23], [-12.63, 5.98, 33.11], [-3.72, 8.68, 32.72], [-10.28, 6.6, 32.49], [0.74, 3.46, 32.46], [-7.89, 4.98, 31.98], [-3.58, 2.06, 31.86], [-14.25, 7.16, 31.65], [-2.09, 7.5, 31.25], [-10.18, 4.35, 31.08], [-11.14, 7.18, 30.26], [-0.06, 4.08, 30.11], [-7.02, 4.36, 29.72], [-2.38, 3.39, 29.46], [-13.42, 6.61, 29.34], [-2.94, 8.06, 28.85], [-11.06, 4.88, 28.86], [1.59, 2.93, 28.63], [-8.73, 5.57, 28.33], [-4.46, 2.71, 28.14], [-1.34, 2.79, 27.18], [-12.81, 6.13, 26.97], [-3.8, 8.74, 26.55], [-10.45, 6.36, 26.48], [0.89, 3.78, 26.37], [-7.77, 5.26, 25.99], [-3.44, 2.13, 25.93], [-14.36, 7.5, 25.7], [-1.91, 7.47, 25.4], [-9.82, 4.12, 25.37]], "largest_force_eV_per_A": 0.067}, "run_times": ["structure search with the learned potential PET-MAD and D3 (200 atoms): 536 s on 16 vCPUs (AMD EPYC).", "r²SCAN+rVV10 potentials and edges of a bulk crystal in our DFT code (4 atoms): 9 s on 16 vCPUs (Intel Xeon).", "HSE06 band edges of a bulk crystal in our DFT code (4 atoms): 7 s on 16 vCPUs (AMD EPYC).", "r²SCAN+rVV10 relaxation of a slab in our DFT code, 5 runs (80 to 200 atoms): 99 to 987 s each on 16 vCPUs (AMD EPYC).", "r²SCAN+rVV10 single point of a slab in our DFT code, 2 runs (200 atoms): 438 to 641 s each on 60 vCPUs (AMD EPYC, Intel Xeon).", "r²SCAN+rVV10 single point of a slab in our DFT code, 3 runs (80 to 120 atoms): 98 to 169 s each on 16 vCPUs (AMD EPYC, Intel Xeon)."]}